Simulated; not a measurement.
{"series": "Thermal ALD from MoCp(CO)2(NO) and H2O", "what_changes": "the film or its face", "about": "These values are gathered from the members' own records, and the series may have further members that aren't given here. A pair of members is compared in the methods that have both. The methods disagree on it if two put it in opposite orders, each by more than any stated margin, and it's otherwise too close to tell if one is within that margin. Signs are counted likewise. A percentage is null where the mean size is within the margin. Agreement between methods doesn't show that they're right.", "quantities": [{"quantity": "the lowest temperature at which the film grows, limited or not, in K", "methods_and_checks": ["Our own mean-field simulations of thermal ALD on one face of the film, every 25 °C from 50 to 650 °C, with rate constants from plane-wave DFT: rev-vdW-DF2's structures and vibrations, and each functional's single points. Doses are 10 Pa of the precursor for 2 s and 100 Pa of each co-reactant for 10 s. optB88-vdW is close kin to rev-vdW-DF2, and RPBE has no dispersion, which can give a molecule a false barrier to landing. The model has only the film's own surface and buries free carbon only where a quantity says so, so it can miss the decomposition that ends a real window. It assumes that by-products never return, so that an uphill cycle can run, that a dose of Si or B limits itself, and that just one layer of a compound film can react in a cycle, and mixes freely. It also assumes that H and a co-reactant's own species don't crowd the precursor's, though in DFT's layers they do. Many windows rest on that, so a note gives rev-vdW-DF2's value with shared crowding where it differs. Each cycle has its own list of steps, whose choice can change a carbon-bearing precursor's growth hundreds of times, and decide whether there is any. A full layer can jam, since a step's products need their whole size in it, which can give a false lack of growth. Growth can be very sensitive to those sizes: making one residue 7% smaller cut one cycle's a hundredfold, and giving fragments that differ only in H their own sizes, in place of one, moved some onsets by over 200 K, in several functionals alike. Growth counts as the film's where it's near its composition, the precursor doesn't go on depositing with its residues, and no one foreign solid stays favoured, with over one atom a nm² of its foreign elements on the face, through all the doses (in unlimited growth, the precursor's) of the last cycle, or of most of the last ones where they swing. One usually is after some dose, so a real film may be impure. Growth doesn't count as self-limited where a longer dose of the precursor, or of a co-reactant with Al or Zn, was found to raise the deposit steeply, to several layers. All four functionals put every checked deposition from a halide, a carbonyl or RuO4 too far uphill, by about half of its enthalpy's mean size, so a lack of growth, or etching, may be false even where they agree. This model missed our pass mark against published processes (70% of each outcome right, and temperatures within 50 K, better than guessing their median and 75% in order). So did an earlier version, whose cases guided its changes. It ran at its own doses, on flat faces, and is fitted to no case, but wasn't built blind to any. Growth counted, self-limited or not, at any temperature that the paper tried, unless one foreign solid stayed favoured. The figures are rev-vdW-DF2's. Its new cases are too few for a pass. Of 6 processes that grew the metal, it grew it in 3, but all of those are just old cases with one more dose. In 6 that grew an oxide or a nitride, it grew no metal, but nothing else either. For 7 precursors, its temperatures of decomposition were a mean 219 K from the published ones (42% of the absolute temperature; +162 K with its sign), or 120 K (23%; +40 K) if their carbon can become graphite, against 85 K for guessing their median. Many of the published ones are only upper bounds, and one is disputed. On the old cases, which are no test of the changes, it grew the metal in 19 of the 24 that did (RPBE in 4, and rev-vdW-DF2 in 2 if every adsorbate crowds every other), and wrongly in 3 of the 11 that didn't. It was off by 78 K (16%; +58 K) in 18 lowest reported temperatures of growth, against 47 K for guessing, and by 267 K (50%; +255 K) in 8 of decomposition, or 126 K (24%; +37 K) with graphite, against 86 K. Temperatures outside 50 to 650 °C count as those ends, and without graphite 9 of the 15 precursors didn't decompose below 650 °C. Most of the processes that grew the metal burn the ligands of Ru, Rh or Ir, and none confirms the model's growth from a chloride, or of a silicide or an aluminide. The model also missed our pass mark on published processes for Co, Cu, Ni, Pt, W and four nitrides, with no silicide or aluminide among them. They were listed beforehand, but the model was then changed after runs on closely related cycles, and a few weren't calculated. In rev-vdW-DF2 it grew the metal in 13 of 15 that did (7 if every adsorbate crowds every other, and 4 in RPBE), though two of those were only a Cu precursor's own decomposition. The count stayed at 13 until more of nitrogen's steps were added, which made it 14, but that came after these results had been seen, so the gain is no test. It grew the metal in just 2 of 12 more that had been set aside as poorer tests. It grew a conducting nitride in 2 of 10 that did, and only from 450 °C. Of 28 that gave an oxide, another nitride or nothing, it wrongly grew the conductor in 11 (4 with that crowding), and nothing in 14. With O₂ or O₃ as the only co-reactant, all 12 processes of Co, Cu, Ni and W really gave oxides, but it gave the metal in 7. It was off by a mean 122 K (23% of the absolute temperature; +89 K with its sign) in 11 lowest reported temperatures of growth, most of all on the nitrides, against 79 K for guessing their median. In 11 temperatures of decomposition, many only bounds and none on Cu or Ni, it was off by 264 K (51%; +264 K), or 135 K (26%; +84 K) with graphite, against 66 K. Those figures count as 650 °C the 2 that didn't grow below that, and the 7 that didn't decompose (1 with graphite)."], "members": [{"member": "Mo(110)", "note": "With shared crowding, none. The cycles already deposit from 648 K in rev-vdW-DF2 (solid MoC), 673 K in r²SCAN+rVV10 (solid MoC), 623 K in optB88-vdW (solid C) and 673 K in RPBE (solid C), and only the favouring of that solid keeps this from counting. How much of it would form wasn't calculated. The precursor's carbon has no sink in the model's main runs, so any that stays shuts the face, and limits the growth by assumption. A lack of deposition by the precursor alone, or a window's upper end, is therefore no sign that it's stable. In the other limit, if its carbon can also become graphite with no barrier, which may be too easy, the precursor alone first goes on depositing at 575 °C in rev-vdW-DF2. Only bare C atoms and chains become graphite, so any other fragments can jam the face, and delay that by over 100 K. Near or below the simulated amounts of O*, DFT's layers rebuild the face or react, so their saturation is unsure, and a real face may go on reacting.", "rev-vdW-DF2": 723.0, "r²SCAN+rVV10": 798.0, "optB88-vdW": 748.0, "RPBE": 798.0}, {"member": "Mo(111)", "note": "With shared crowding, none. The cycles already deposit from 473 K in rev-vdW-DF2 (solid MoO2), 498 K in r²SCAN+rVV10 (solid MoO2), 473 K in optB88-vdW (solid MoO2) and 448 K in RPBE (solid C), and only the favouring of that solid keeps this from counting. How much of it would form wasn't calculated. At 375 °C rev-vdW-DF2 favours solid C after MoCp(CO)2(NO), by 0.70 eV an atom; and MoO2 after H2O, by 0.63 eV an atom. The model keeps such atoms on top, for another dose to remove, so a real film may be less pure, or that solid. As the precursor lands, a ligand already lets go of much of its hold on the metal, so its binding includes that, and its first barriers aren't those of the whole molecule. Whether a search finds such a form is partly chance, and can make similar precursors' binding differ by over 2 eV. The precursor's carbon has no sink in the model's main runs, so any that stays shuts the face, and limits the growth by assumption. A lack of deposition by the precursor alone, or a window's upper end, is therefore no sign that it's stable. In the other limit, if its carbon can also become graphite with no barrier, which may be too easy, the precursor alone first goes on depositing at 300 °C in rev-vdW-DF2. Only bare C atoms and chains become graphite, so any other fragments can jam the face, and delay that by over 100 K. Near or below the simulated amounts of N* and O*, DFT's layers rebuild the face or react, so their saturation is unsure, and a real face may go on reacting.", "rev-vdW-DF2": 598.0, "r²SCAN+rVV10": 648.0, "optB88-vdW": 623.0, "RPBE": 523.0}, {"member": "Mo(321)", "note": "With shared crowding, none. The cycles already deposit from 498 K in rev-vdW-DF2 (solid C), 523 K in r²SCAN+rVV10 (solid C), 498 K in optB88-vdW (solid C) and 598 K in RPBE (solid Mo2C), and only the favouring of that solid keeps this from counting. How much of it would form wasn't calculated. At 375 °C rev-vdW-DF2 favours solid C after MoCp(CO)2(NO), by 0.77 eV an atom; and MoO2 after H2O, by 0.38 eV an atom. The model keeps such atoms on top, for another dose to remove, so a real film may be less pure, or that solid. In the model all sites are alike, and each fragment and top has the best place that was found, so on this face every site can act as the step's edge, and the terraces have no paths of their own. The precursor's carbon has no sink in the model's main runs, so any that stays shuts the face, and limits the growth by assumption. A lack of deposition by the precursor alone, or a window's upper end, is therefore no sign that it's stable. In the other limit, if its carbon can also become graphite with no barrier, which may be too easy, the precursor alone first goes on depositing at 525 °C in rev-vdW-DF2. Only bare C atoms and chains become graphite, so any other fragments can jam the face, and delay that by over 100 K. Near or below the simulated amounts of C* and O*, DFT's layers rebuild the face or react, so their saturation is unsure, and a real face may go on reacting.", "rev-vdW-DF2": 598.0, "r²SCAN+rVV10": 648.0, "optB88-vdW": 598.0, "RPBE": 648.0}], "agreement": {"margin": 25.0, "all methods but RPBE": {"on_each_member's_sign": {"agree": 3, "disagree": 0}, "on_each_pair's_order": {"agree": 2, "disagree": 0, "too_close_to_tell": 1}}, "all methods": {"on_each_member's_sign": {"agree": 3, "disagree": 0}, "on_each_pair's_order": {"agree": 2, "disagree": 0, "too_close_to_tell": 1}}, "r²SCAN+rVV10 against rev-vdW-DF2": {"on_each_member's_sign": {"agree": 3, "disagree": 0}, "on_each_pair's_order": {"agree": 2, "disagree": 0, "too_close_to_tell": 1}, "mean_difference": 58.3, "mean_absolute_difference_as_percent_of_the_mean_size": 9.1, "mean_absolute_difference_in_changes_between_members_as_percent_of_their_mean_size": 20.0}, "optB88-vdW against rev-vdW-DF2": {"on_each_member's_sign": {"agree": 3, "disagree": 0}, "on_each_pair's_order": {"agree": 2, "disagree": 0, "too_close_to_tell": 1}, "mean_difference": 16.7, "mean_absolute_difference_as_percent_of_the_mean_size": 2.6, "mean_absolute_difference_in_changes_between_members_as_percent_of_their_mean_size": 20.0}, "RPBE against rev-vdW-DF2": {"on_each_member's_sign": {"agree": 3, "disagree": 0}, "on_each_pair's_order": {"agree": 2, "disagree": 0, "too_close_to_tell": 1}, "mean_difference": 16.7, "mean_absolute_difference_as_percent_of_the_mean_size": 10.4, "mean_absolute_difference_in_changes_between_members_as_percent_of_their_mean_size": 120.0}}}, {"quantity": "the lowest temperature at which one dose of the precursor by itself leaves a C atom a nm² in broken ligands, in K", "methods_and_checks": ["Our own mean-field simulations of thermal ALD on one face of the film, every 25 °C from 50 to 650 °C, with rate constants from plane-wave DFT: rev-vdW-DF2's structures and vibrations, and each functional's single points. Doses are 10 Pa of the precursor for 2 s and 100 Pa of each co-reactant for 10 s. optB88-vdW is close kin to rev-vdW-DF2, and RPBE has no dispersion, which can give a molecule a false barrier to landing. The model has only the film's own surface and buries free carbon only where a quantity says so, so it can miss the decomposition that ends a real window. It assumes that by-products never return, so that an uphill cycle can run, that a dose of Si or B limits itself, and that just one layer of a compound film can react in a cycle, and mixes freely. It also assumes that H and a co-reactant's own species don't crowd the precursor's, though in DFT's layers they do. Many windows rest on that, so a note gives rev-vdW-DF2's value with shared crowding where it differs. Each cycle has its own list of steps, whose choice can change a carbon-bearing precursor's growth hundreds of times, and decide whether there is any. A full layer can jam, since a step's products need their whole size in it, which can give a false lack of growth. Growth can be very sensitive to those sizes: making one residue 7% smaller cut one cycle's a hundredfold, and giving fragments that differ only in H their own sizes, in place of one, moved some onsets by over 200 K, in several functionals alike. Growth counts as the film's where it's near its composition, the precursor doesn't go on depositing with its residues, and no one foreign solid stays favoured, with over one atom a nm² of its foreign elements on the face, through all the doses (in unlimited growth, the precursor's) of the last cycle, or of most of the last ones where they swing. One usually is after some dose, so a real film may be impure. Growth doesn't count as self-limited where a longer dose of the precursor, or of a co-reactant with Al or Zn, was found to raise the deposit steeply, to several layers. All four functionals put every checked deposition from a halide, a carbonyl or RuO4 too far uphill, by about half of its enthalpy's mean size, so a lack of growth, or etching, may be false even where they agree. This model missed our pass mark against published processes (70% of each outcome right, and temperatures within 50 K, better than guessing their median and 75% in order). So did an earlier version, whose cases guided its changes. It ran at its own doses, on flat faces, and is fitted to no case, but wasn't built blind to any. Growth counted, self-limited or not, at any temperature that the paper tried, unless one foreign solid stayed favoured. The figures are rev-vdW-DF2's. Its new cases are too few for a pass. Of 6 processes that grew the metal, it grew it in 3, but all of those are just old cases with one more dose. In 6 that grew an oxide or a nitride, it grew no metal, but nothing else either. For 7 precursors, its temperatures of decomposition were a mean 219 K from the published ones (42% of the absolute temperature; +162 K with its sign), or 120 K (23%; +40 K) if their carbon can become graphite, against 85 K for guessing their median. Many of the published ones are only upper bounds, and one is disputed. On the old cases, which are no test of the changes, it grew the metal in 19 of the 24 that did (RPBE in 4, and rev-vdW-DF2 in 2 if every adsorbate crowds every other), and wrongly in 3 of the 11 that didn't. It was off by 78 K (16%; +58 K) in 18 lowest reported temperatures of growth, against 47 K for guessing, and by 267 K (50%; +255 K) in 8 of decomposition, or 126 K (24%; +37 K) with graphite, against 86 K. Temperatures outside 50 to 650 °C count as those ends, and without graphite 9 of the 15 precursors didn't decompose below 650 °C. Most of the processes that grew the metal burn the ligands of Ru, Rh or Ir, and none confirms the model's growth from a chloride, or of a silicide or an aluminide. The model also missed our pass mark on published processes for Co, Cu, Ni, Pt, W and four nitrides, with no silicide or aluminide among them. They were listed beforehand, but the model was then changed after runs on closely related cycles, and a few weren't calculated. In rev-vdW-DF2 it grew the metal in 13 of 15 that did (7 if every adsorbate crowds every other, and 4 in RPBE), though two of those were only a Cu precursor's own decomposition. The count stayed at 13 until more of nitrogen's steps were added, which made it 14, but that came after these results had been seen, so the gain is no test. It grew the metal in just 2 of 12 more that had been set aside as poorer tests. It grew a conducting nitride in 2 of 10 that did, and only from 450 °C. Of 28 that gave an oxide, another nitride or nothing, it wrongly grew the conductor in 11 (4 with that crowding), and nothing in 14. With O₂ or O₃ as the only co-reactant, all 12 processes of Co, Cu, Ni and W really gave oxides, but it gave the metal in 7. It was off by a mean 122 K (23% of the absolute temperature; +89 K with its sign) in 11 lowest reported temperatures of growth, most of all on the nitrides, against 79 K for guessing their median. In 11 temperatures of decomposition, many only bounds and none on Cu or Ni, it was off by 264 K (51%; +264 K), or 135 K (26%; +84 K) with graphite, against 66 K. Those figures count as 650 °C the 2 that didn't grow below that, and the 7 that didn't decompose (1 with graphite)."], "members": [{"member": "Mo(110)", "note": "With shared crowding, 698 K. The precursor's carbon has no sink in the model's main runs, so any that stays shuts the face, and limits the growth by assumption. A lack of deposition by the precursor alone, or a window's upper end, is therefore no sign that it's stable. In the other limit, if its carbon can also become graphite with no barrier, which may be too easy, the precursor alone first goes on depositing at 575 °C in rev-vdW-DF2. Only bare C atoms and chains become graphite, so any other fragments can jam the face, and delay that by over 100 K. Near or below the simulated amounts of O*, DFT's layers rebuild the face or react, so their saturation is unsure, and a real face may go on reacting.", "rev-vdW-DF2": 673.0, "r²SCAN+rVV10": 723.0, "optB88-vdW": 698.0, "RPBE": 648.0}, {"member": "Mo(111)", "note": "With shared crowding, 398 K. As the precursor lands, a ligand already lets go of much of its hold on the metal, so its binding includes that, and its first barriers aren't those of the whole molecule. Whether a search finds such a form is partly chance, and can make similar precursors' binding differ by over 2 eV. The precursor's carbon has no sink in the model's main runs, so any that stays shuts the face, and limits the growth by assumption. A lack of deposition by the precursor alone, or a window's upper end, is therefore no sign that it's stable. In the other limit, if its carbon can also become graphite with no barrier, which may be too easy, the precursor alone first goes on depositing at 300 °C in rev-vdW-DF2. Only bare C atoms and chains become graphite, so any other fragments can jam the face, and delay that by over 100 K. Near or below the simulated amounts of N* and O*, DFT's layers rebuild the face or react, so their saturation is unsure, and a real face may go on reacting.", "rev-vdW-DF2": 373.0, "r²SCAN+rVV10": 398.0, "optB88-vdW": 398.0, "RPBE": 423.0}, {"member": "Mo(321)", "note": "Perhaps lower in rev-vdW-DF2, r²SCAN+rVV10 and optB88-vdW. In the model all sites are alike, and each fragment and top has the best place that was found, so on this face every site can act as the step's edge, and the terraces have no paths of their own. The precursor's carbon has no sink in the model's main runs, so any that stays shuts the face, and limits the growth by assumption. A lack of deposition by the precursor alone, or a window's upper end, is therefore no sign that it's stable. In the other limit, if its carbon can also become graphite with no barrier, which may be too easy, the precursor alone first goes on depositing at 525 °C in rev-vdW-DF2. Only bare C atoms and chains become graphite, so any other fragments can jam the face, and delay that by over 100 K. Near or below the simulated amounts of C* and O*, DFT's layers rebuild the face or react, so their saturation is unsure, and a real face may go on reacting.", "rev-vdW-DF2": 323.0, "r²SCAN+rVV10": 323.0, "optB88-vdW": 323.0, "RPBE": 373.0}], "agreement": {"margin": 25.0, "all methods but RPBE": {"on_each_member's_sign": {"agree": 3, "disagree": 0}, "on_each_pair's_order": {"agree": 3, "disagree": 0}}, "all methods": {"on_each_member's_sign": {"agree": 3, "disagree": 0}, "on_each_pair's_order": {"agree": 3, "disagree": 0}}, "r²SCAN+rVV10 against rev-vdW-DF2": {"on_each_member's_sign": {"agree": 3, "disagree": 0}, "on_each_pair's_order": {"agree": 3, "disagree": 0}, "mean_difference": 25.0, "mean_absolute_difference_as_percent_of_the_mean_size": 5.5, "mean_absolute_difference_in_changes_between_members_as_percent_of_their_mean_size": 14.3}, "optB88-vdW against rev-vdW-DF2": {"on_each_member's_sign": {"agree": 3, "disagree": 0}, "on_each_pair's_order": {"agree": 3, "disagree": 0}, "mean_difference": 16.7, "mean_absolute_difference_as_percent_of_the_mean_size": 3.7, "mean_absolute_difference_in_changes_between_members_as_percent_of_their_mean_size": 7.1}, "RPBE against rev-vdW-DF2": {"on_each_member's_sign": {"agree": 3, "disagree": 0}, "on_each_pair's_order": {"agree": 3, "disagree": 0}, "mean_difference": 25.0, "mean_absolute_difference_as_percent_of_the_mean_size": 9.1, "mean_absolute_difference_in_changes_between_members_as_percent_of_their_mean_size": 21.4}}}, {"quantity": "the lowest temperature at which the precursor by itself goes on depositing if its carbon can also become graphite with no barrier, in K", "methods_and_checks": ["Our own mean-field simulations of thermal ALD on one face of the film, every 25 °C from 50 to 650 °C, with rate constants from plane-wave DFT: rev-vdW-DF2's structures and vibrations, and each functional's single points. Doses are 10 Pa of the precursor for 2 s and 100 Pa of each co-reactant for 10 s. optB88-vdW is close kin to rev-vdW-DF2, and RPBE has no dispersion, which can give a molecule a false barrier to landing. The model has only the film's own surface and buries free carbon only where a quantity says so, so it can miss the decomposition that ends a real window. It assumes that by-products never return, so that an uphill cycle can run, that a dose of Si or B limits itself, and that just one layer of a compound film can react in a cycle, and mixes freely. It also assumes that H and a co-reactant's own species don't crowd the precursor's, though in DFT's layers they do. Many windows rest on that, so a note gives rev-vdW-DF2's value with shared crowding where it differs. Each cycle has its own list of steps, whose choice can change a carbon-bearing precursor's growth hundreds of times, and decide whether there is any. A full layer can jam, since a step's products need their whole size in it, which can give a false lack of growth. Growth can be very sensitive to those sizes: making one residue 7% smaller cut one cycle's a hundredfold, and giving fragments that differ only in H their own sizes, in place of one, moved some onsets by over 200 K, in several functionals alike. Growth counts as the film's where it's near its composition, the precursor doesn't go on depositing with its residues, and no one foreign solid stays favoured, with over one atom a nm² of its foreign elements on the face, through all the doses (in unlimited growth, the precursor's) of the last cycle, or of most of the last ones where they swing. One usually is after some dose, so a real film may be impure. Growth doesn't count as self-limited where a longer dose of the precursor, or of a co-reactant with Al or Zn, was found to raise the deposit steeply, to several layers. All four functionals put every checked deposition from a halide, a carbonyl or RuO4 too far uphill, by about half of its enthalpy's mean size, so a lack of growth, or etching, may be false even where they agree. This model missed our pass mark against published processes (70% of each outcome right, and temperatures within 50 K, better than guessing their median and 75% in order). So did an earlier version, whose cases guided its changes. It ran at its own doses, on flat faces, and is fitted to no case, but wasn't built blind to any. Growth counted, self-limited or not, at any temperature that the paper tried, unless one foreign solid stayed favoured. The figures are rev-vdW-DF2's. Its new cases are too few for a pass. Of 6 processes that grew the metal, it grew it in 3, but all of those are just old cases with one more dose. In 6 that grew an oxide or a nitride, it grew no metal, but nothing else either. For 7 precursors, its temperatures of decomposition were a mean 219 K from the published ones (42% of the absolute temperature; +162 K with its sign), or 120 K (23%; +40 K) if their carbon can become graphite, against 85 K for guessing their median. Many of the published ones are only upper bounds, and one is disputed. On the old cases, which are no test of the changes, it grew the metal in 19 of the 24 that did (RPBE in 4, and rev-vdW-DF2 in 2 if every adsorbate crowds every other), and wrongly in 3 of the 11 that didn't. It was off by 78 K (16%; +58 K) in 18 lowest reported temperatures of growth, against 47 K for guessing, and by 267 K (50%; +255 K) in 8 of decomposition, or 126 K (24%; +37 K) with graphite, against 86 K. Temperatures outside 50 to 650 °C count as those ends, and without graphite 9 of the 15 precursors didn't decompose below 650 °C. Most of the processes that grew the metal burn the ligands of Ru, Rh or Ir, and none confirms the model's growth from a chloride, or of a silicide or an aluminide. The model also missed our pass mark on published processes for Co, Cu, Ni, Pt, W and four nitrides, with no silicide or aluminide among them. They were listed beforehand, but the model was then changed after runs on closely related cycles, and a few weren't calculated. In rev-vdW-DF2 it grew the metal in 13 of 15 that did (7 if every adsorbate crowds every other, and 4 in RPBE), though two of those were only a Cu precursor's own decomposition. The count stayed at 13 until more of nitrogen's steps were added, which made it 14, but that came after these results had been seen, so the gain is no test. It grew the metal in just 2 of 12 more that had been set aside as poorer tests. It grew a conducting nitride in 2 of 10 that did, and only from 450 °C. Of 28 that gave an oxide, another nitride or nothing, it wrongly grew the conductor in 11 (4 with that crowding), and nothing in 14. With O₂ or O₃ as the only co-reactant, all 12 processes of Co, Cu, Ni and W really gave oxides, but it gave the metal in 7. It was off by a mean 122 K (23% of the absolute temperature; +89 K with its sign) in 11 lowest reported temperatures of growth, most of all on the nitrides, against 79 K for guessing their median. In 11 temperatures of decomposition, many only bounds and none on Cu or Ni, it was off by 264 K (51%; +264 K), or 135 K (26%; +84 K) with graphite, against 66 K. Those figures count as 650 °C the 2 that didn't grow below that, and the 7 that didn't decompose (1 with graphite)."], "members": [{"member": "Mo(110)", "note": "The precursor's carbon has no sink in the model's main runs, so any that stays shuts the face, and limits the growth by assumption. A lack of deposition by the precursor alone, or a window's upper end, is therefore no sign that it's stable. In the other limit, if its carbon can also become graphite with no barrier, which may be too easy, the precursor alone first goes on depositing at 575 °C in rev-vdW-DF2. Only bare C atoms and chains become graphite, so any other fragments can jam the face, and delay that by over 100 K. Near or below the simulated amounts of O*, DFT's layers rebuild the face or react, so their saturation is unsure, and a real face may go on reacting.", "rev-vdW-DF2": 848.0, "r²SCAN+rVV10": 923.0, "optB88-vdW": 823.0, "RPBE": 873.0}, {"member": "Mo(111)", "note": "With shared crowding, 598 K. As the precursor lands, a ligand already lets go of much of its hold on the metal, so its binding includes that, and its first barriers aren't those of the whole molecule. Whether a search finds such a form is partly chance, and can make similar precursors' binding differ by over 2 eV. The precursor's carbon has no sink in the model's main runs, so any that stays shuts the face, and limits the growth by assumption. A lack of deposition by the precursor alone, or a window's upper end, is therefore no sign that it's stable. In the other limit, if its carbon can also become graphite with no barrier, which may be too easy, the precursor alone first goes on depositing at 300 °C in rev-vdW-DF2. Only bare C atoms and chains become graphite, so any other fragments can jam the face, and delay that by over 100 K. Near or below the simulated amounts of N* and O*, DFT's layers rebuild the face or react, so their saturation is unsure, and a real face may go on reacting.", "rev-vdW-DF2": 573.0, "r²SCAN+rVV10": 598.0, "optB88-vdW": 498.0, "RPBE": 673.0}, {"member": "Mo(321)", "note": "In the model all sites are alike, and each fragment and top has the best place that was found, so on this face every site can act as the step's edge, and the terraces have no paths of their own. The precursor's carbon has no sink in the model's main runs, so any that stays shuts the face, and limits the growth by assumption. A lack of deposition by the precursor alone, or a window's upper end, is therefore no sign that it's stable. In the other limit, if its carbon can also become graphite with no barrier, which may be too easy, the precursor alone first goes on depositing at 525 °C in rev-vdW-DF2. Only bare C atoms and chains become graphite, so any other fragments can jam the face, and delay that by over 100 K. Near or below the simulated amounts of C* and O*, DFT's layers rebuild the face or react, so their saturation is unsure, and a real face may go on reacting.", "rev-vdW-DF2": 798.0, "r²SCAN+rVV10": 873.0, "optB88-vdW": 798.0, "RPBE": 673.0}], "agreement": {"margin": 25.0, "all methods but RPBE": {"on_each_member's_sign": {"agree": 3, "disagree": 0}, "on_each_pair's_order": {"agree": 2, "disagree": 0, "too_close_to_tell": 1}}, "all methods": {"on_each_member's_sign": {"agree": 3, "disagree": 0}, "on_each_pair's_order": {"agree": 1, "disagree": 0, "too_close_to_tell": 2}}, "r²SCAN+rVV10 against rev-vdW-DF2": {"on_each_member's_sign": {"agree": 3, "disagree": 0}, "on_each_pair's_order": {"agree": 3, "disagree": 0}, "mean_difference": 58.3, "mean_absolute_difference_as_percent_of_the_mean_size": 7.9, "mean_absolute_difference_in_changes_between_members_as_percent_of_their_mean_size": 18.2}, "optB88-vdW against rev-vdW-DF2": {"on_each_member's_sign": {"agree": 3, "disagree": 0}, "on_each_pair's_order": {"agree": 2, "disagree": 0, "too_close_to_tell": 1}, "mean_difference": -33.3, "mean_absolute_difference_as_percent_of_the_mean_size": 4.5, "mean_absolute_difference_in_changes_between_members_as_percent_of_their_mean_size": 27.3}, "RPBE against rev-vdW-DF2": {"on_each_member's_sign": {"agree": 3, "disagree": 0}, "on_each_pair's_order": {"agree": 2, "disagree": 0, "too_close_to_tell": 1}, "mean_difference": 0.0, "mean_absolute_difference_as_percent_of_the_mean_size": 11.3, "mean_absolute_difference_in_changes_between_members_as_percent_of_their_mean_size": 81.8}}}, {"quantity": "the width of the film's window of self-limited growth up to 400 °C, in K (25 for each temperature in it)", "methods_and_checks": ["Our own mean-field simulations of thermal ALD on one face of the film, every 25 °C from 50 to 650 °C, with rate constants from plane-wave DFT: rev-vdW-DF2's structures and vibrations, and each functional's single points. Doses are 10 Pa of the precursor for 2 s and 100 Pa of each co-reactant for 10 s. optB88-vdW is close kin to rev-vdW-DF2, and RPBE has no dispersion, which can give a molecule a false barrier to landing. The model has only the film's own surface and buries free carbon only where a quantity says so, so it can miss the decomposition that ends a real window. It assumes that by-products never return, so that an uphill cycle can run, that a dose of Si or B limits itself, and that just one layer of a compound film can react in a cycle, and mixes freely. It also assumes that H and a co-reactant's own species don't crowd the precursor's, though in DFT's layers they do. Many windows rest on that, so a note gives rev-vdW-DF2's value with shared crowding where it differs. Each cycle has its own list of steps, whose choice can change a carbon-bearing precursor's growth hundreds of times, and decide whether there is any. A full layer can jam, since a step's products need their whole size in it, which can give a false lack of growth. Growth can be very sensitive to those sizes: making one residue 7% smaller cut one cycle's a hundredfold, and giving fragments that differ only in H their own sizes, in place of one, moved some onsets by over 200 K, in several functionals alike. Growth counts as the film's where it's near its composition, the precursor doesn't go on depositing with its residues, and no one foreign solid stays favoured, with over one atom a nm² of its foreign elements on the face, through all the doses (in unlimited growth, the precursor's) of the last cycle, or of most of the last ones where they swing. One usually is after some dose, so a real film may be impure. Growth doesn't count as self-limited where a longer dose of the precursor, or of a co-reactant with Al or Zn, was found to raise the deposit steeply, to several layers. All four functionals put every checked deposition from a halide, a carbonyl or RuO4 too far uphill, by about half of its enthalpy's mean size, so a lack of growth, or etching, may be false even where they agree. This model missed our pass mark against published processes (70% of each outcome right, and temperatures within 50 K, better than guessing their median and 75% in order). So did an earlier version, whose cases guided its changes. It ran at its own doses, on flat faces, and is fitted to no case, but wasn't built blind to any. Growth counted, self-limited or not, at any temperature that the paper tried, unless one foreign solid stayed favoured. The figures are rev-vdW-DF2's. Its new cases are too few for a pass. Of 6 processes that grew the metal, it grew it in 3, but all of those are just old cases with one more dose. In 6 that grew an oxide or a nitride, it grew no metal, but nothing else either. For 7 precursors, its temperatures of decomposition were a mean 219 K from the published ones (42% of the absolute temperature; +162 K with its sign), or 120 K (23%; +40 K) if their carbon can become graphite, against 85 K for guessing their median. Many of the published ones are only upper bounds, and one is disputed. On the old cases, which are no test of the changes, it grew the metal in 19 of the 24 that did (RPBE in 4, and rev-vdW-DF2 in 2 if every adsorbate crowds every other), and wrongly in 3 of the 11 that didn't. It was off by 78 K (16%; +58 K) in 18 lowest reported temperatures of growth, against 47 K for guessing, and by 267 K (50%; +255 K) in 8 of decomposition, or 126 K (24%; +37 K) with graphite, against 86 K. Temperatures outside 50 to 650 °C count as those ends, and without graphite 9 of the 15 precursors didn't decompose below 650 °C. Most of the processes that grew the metal burn the ligands of Ru, Rh or Ir, and none confirms the model's growth from a chloride, or of a silicide or an aluminide. The model also missed our pass mark on published processes for Co, Cu, Ni, Pt, W and four nitrides, with no silicide or aluminide among them. They were listed beforehand, but the model was then changed after runs on closely related cycles, and a few weren't calculated. In rev-vdW-DF2 it grew the metal in 13 of 15 that did (7 if every adsorbate crowds every other, and 4 in RPBE), though two of those were only a Cu precursor's own decomposition. The count stayed at 13 until more of nitrogen's steps were added, which made it 14, but that came after these results had been seen, so the gain is no test. It grew the metal in just 2 of 12 more that had been set aside as poorer tests. It grew a conducting nitride in 2 of 10 that did, and only from 450 °C. Of 28 that gave an oxide, another nitride or nothing, it wrongly grew the conductor in 11 (4 with that crowding), and nothing in 14. With O₂ or O₃ as the only co-reactant, all 12 processes of Co, Cu, Ni and W really gave oxides, but it gave the metal in 7. It was off by a mean 122 K (23% of the absolute temperature; +89 K with its sign) in 11 lowest reported temperatures of growth, most of all on the nitrides, against 79 K for guessing their median. In 11 temperatures of decomposition, many only bounds and none on Cu or Ni, it was off by 264 K (51%; +264 K), or 135 K (26%; +84 K) with graphite, against 66 K. Those figures count as 650 °C the 2 that didn't grow below that, and the 7 that didn't decompose (1 with graphite)."], "members": [{"member": "Mo(110)", "note": "The precursor's carbon has no sink in the model's main runs, so any that stays shuts the face, and limits the growth by assumption. A lack of deposition by the precursor alone, or a window's upper end, is therefore no sign that it's stable. In the other limit, if its carbon can also become graphite with no barrier, which may be too easy, the precursor alone first goes on depositing at 575 °C in rev-vdW-DF2. Only bare C atoms and chains become graphite, so any other fragments can jam the face, and delay that by over 100 K. Near or below the simulated amounts of O*, DFT's layers rebuild the face or react, so their saturation is unsure, and a real face may go on reacting.", "rev-vdW-DF2": 0.0, "r²SCAN+rVV10": 0.0, "optB88-vdW": 0.0, "RPBE": 0.0}, {"member": "Mo(111)", "note": "With shared crowding, 0 K. The precursor's own deposition leaves 50 K of rev-vdW-DF2's window if its carbon can also become graphite with no barrier. At 375 °C rev-vdW-DF2 favours solid C after MoCp(CO)2(NO), by 0.70 eV an atom; and MoO2 after H2O, by 0.63 eV an atom. The model keeps such atoms on top, for another dose to remove, so a real film may be less pure, or that solid. As the precursor lands, a ligand already lets go of much of its hold on the metal, so its binding includes that, and its first barriers aren't those of the whole molecule. Whether a search finds such a form is partly chance, and can make similar precursors' binding differ by over 2 eV. The precursor's carbon has no sink in the model's main runs, so any that stays shuts the face, and limits the growth by assumption. A lack of deposition by the precursor alone, or a window's upper end, is therefore no sign that it's stable. In the other limit, if its carbon can also become graphite with no barrier, which may be too easy, the precursor alone first goes on depositing at 300 °C in rev-vdW-DF2. Only bare C atoms and chains become graphite, so any other fragments can jam the face, and delay that by over 100 K. Near or below the simulated amounts of N* and O*, DFT's layers rebuild the face or react, so their saturation is unsure, and a real face may go on reacting.", "rev-vdW-DF2": 100.0, "r²SCAN+rVV10": 50.0, "optB88-vdW": 75.0, "RPBE": 175.0}, {"member": "Mo(321)", "note": "With shared crowding, 0 K. At 375 °C rev-vdW-DF2 favours solid C after MoCp(CO)2(NO), by 0.77 eV an atom; and MoO2 after H2O, by 0.38 eV an atom. The model keeps such atoms on top, for another dose to remove, so a real film may be less pure, or that solid. In the model all sites are alike, and each fragment and top has the best place that was found, so on this face every site can act as the step's edge, and the terraces have no paths of their own. The precursor's carbon has no sink in the model's main runs, so any that stays shuts the face, and limits the growth by assumption. A lack of deposition by the precursor alone, or a window's upper end, is therefore no sign that it's stable. In the other limit, if its carbon can also become graphite with no barrier, which may be too easy, the precursor alone first goes on depositing at 525 °C in rev-vdW-DF2. Only bare C atoms and chains become graphite, so any other fragments can jam the face, and delay that by over 100 K. Near or below the simulated amounts of C* and O*, DFT's layers rebuild the face or react, so their saturation is unsure, and a real face may go on reacting.", "rev-vdW-DF2": 100.0, "r²SCAN+rVV10": 50.0, "optB88-vdW": 100.0, "RPBE": 50.0}], "agreement": {"margin": 25.0, "all methods but RPBE": {"on_each_member's_sign": {"agree": 2, "disagree": 0, "too_close_to_tell": 1}, "on_each_pair's_order": {"agree": 2, "disagree": 0, "too_close_to_tell": 1}}, "all methods": {"on_each_member's_sign": {"agree": 2, "disagree": 0, "too_close_to_tell": 1}, "on_each_pair's_order": {"agree": 2, "disagree": 0, "too_close_to_tell": 1}}, "r²SCAN+rVV10 against rev-vdW-DF2": {"on_each_member's_sign": {"agree": 2, "disagree": 0, "too_close_to_tell": 1}, "on_each_pair's_order": {"agree": 2, "disagree": 0, "too_close_to_tell": 1}, "mean_difference": -33.3, "mean_absolute_difference_as_percent_of_the_mean_size": 50.0, "mean_absolute_difference_in_changes_between_members_as_percent_of_their_mean_size": 50.0}, "optB88-vdW against rev-vdW-DF2": {"on_each_member's_sign": {"agree": 2, "disagree": 0, "too_close_to_tell": 1}, "on_each_pair's_order": {"agree": 2, "disagree": 0, "too_close_to_tell": 1}, "mean_difference": -8.33, "mean_absolute_difference_as_percent_of_the_mean_size": 12.5, "mean_absolute_difference_in_changes_between_members_as_percent_of_their_mean_size": 25.0}, "RPBE against rev-vdW-DF2": {"on_each_member's_sign": {"agree": 2, "disagree": 0, "too_close_to_tell": 1}, "on_each_pair's_order": {"agree": 2, "disagree": 0, "too_close_to_tell": 1}, "mean_difference": 8.33, "mean_absolute_difference_as_percent_of_the_mean_size": 62.5, "mean_absolute_difference_in_changes_between_members_as_percent_of_their_mean_size": 125.0}}}]}